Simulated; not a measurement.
{"series": "Wet etching by F⁻, with 3 further water molecules: Si(OH)–NHSiH₃, with NHSiH₃ or OSiH₃ on the centre", "what_changes": "the number of OSiH₃ groups on the centre", "about": "These values are gathered from the members' own records, and the series may have further members that aren't given here. A pair of members is compared in the methods that have both. The methods disagree on it if two put it in opposite orders, each by more than any stated margin, and it's otherwise too close to tell if one is within that margin. Signs are counted likewise. A percentage is null where the mean size is within the margin. Agreement between methods doesn't show that they're right.", "quantities": [{"quantity": "the free-energy barrier at 25 °C, in kJ/mol, as the largest rise from the separate reactants, their complex or an intermediate", "methods_and_checks": ["Each cluster is a free molecule, whose name gives the bond that breaks after a dash, or as atoms 1 and 2 of its SMILES, and one step's rate isn't a film's etch rate. The functionals' values are def2-TZVPD single points by PySCF 2.15.1, in SMD water unless another continuum is named, on B3LYP-D4's structures, which a learned potential proposed, and with B3LYP-D4's vibrations. Any CCSD(T) is Psi4 1.11's DLPNO, with MP2's correction to the basis limit and ωB97M-V's solvation. The separate reactants are the cluster alone, and the etchant with its waters, each at 1 mol/L but for water, which is pure. Every method's barrier is along the path whose top is the lowest found by ωB97M-V, though it may start from a minimum beside that path, and every method's highest free energy is on that same path, which needn't be the lowest by the other methods. These calculations missed their check against measurements. ωB97M-V's barriers are 13 kJ/mol (17%) off on average for molecules in water, and order 49 of 53 clearly different pairs rightly, but its differences are about as far off as the measured ones are large. Against films' etch rates it's 27 kJ/mol (30%) off for Si, Ge and their compounds, and 44 (54%) too low for metals' oxides. It orders only 24 of 35 clear pairs of films rightly, and wrongly makes nitride faster than silica in dilute HF, and Ge slower than Si in H₂O₂."], "members": [{"member": "Si(NHSiH₃)₂(OH)–NHSiH₃", "note": "Associative.", "ωB97M-V": 65.1, "PBE0-D3(BJ)": 69.1, "r²SCAN-D4": 54.0, "LC-ωPBE-D3(BJ)": 74.4, "CCSD(T)": 71.2, "ωB97M-V in C-PCM": 64.8}, {"member": "Si(NHSiH₃)(OSiH₃)(OH)–NHSiH₃", "note": "Associative.", "ωB97M-V": 67.2, "PBE0-D3(BJ)": 65.7, "r²SCAN-D4": 50.8, "LC-ωPBE-D3(BJ)": 73.3, "ωB97M-V in C-PCM": 63.1}, {"member": "Si(OSiH₃)₂(OH)–NHSiH₃", "note": "Associative.", "ωB97M-V": 66.0, "PBE0-D3(BJ)": 64.3, "r²SCAN-D4": 50.1, "LC-ωPBE-D3(BJ)": 71.3, "ωB97M-V in C-PCM": 61.3}], "agreement": {"margin": 4.0, "all methods": {"on_each_member's_sign": {"agree": 3, "disagree": 0}, "on_each_pair's_order": {"agree": 0, "disagree": 0, "too_close_to_tell": 3}}, "PBE0-D3(BJ) against ωB97M-V": {"on_each_member's_sign": {"agree": 3, "disagree": 0}, "on_each_pair's_order": {"agree": 0, "disagree": 0, "too_close_to_tell": 3}, "mean_difference": 0.267, "mean_absolute_difference_as_percent_of_the_mean_size": 3.6, "mean_absolute_difference_in_changes_between_members_as_percent_of_their_mean_size": null}, "r²SCAN-D4 against ωB97M-V": {"on_each_member's_sign": {"agree": 3, "disagree": 0}, "on_each_pair's_order": {"agree": 0, "disagree": 0, "too_close_to_tell": 3}, "mean_difference": -14.5, "mean_absolute_difference_as_percent_of_the_mean_size": 21.9, "mean_absolute_difference_in_changes_between_members_as_percent_of_their_mean_size": null}, "LC-ωPBE-D3(BJ) against ωB97M-V": {"on_each_member's_sign": {"agree": 3, "disagree": 0}, "on_each_pair's_order": {"agree": 0, "disagree": 0, "too_close_to_tell": 3}, "mean_difference": 6.9, "mean_absolute_difference_as_percent_of_the_mean_size": 10.4, "mean_absolute_difference_in_changes_between_members_as_percent_of_their_mean_size": null}, "ωB97M-V in C-PCM against ωB97M-V": {"on_each_member's_sign": {"agree": 3, "disagree": 0}, "on_each_pair's_order": {"agree": 0, "disagree": 0, "too_close_to_tell": 3}, "mean_difference": -3.03, "mean_absolute_difference_as_percent_of_the_mean_size": 4.6, "mean_absolute_difference_in_changes_between_members_as_percent_of_their_mean_size": null}}}, {"quantity": "the path's highest free energy above the separate reactants at 25 °C, in kJ/mol", "methods_and_checks": ["Each cluster is a free molecule, whose name gives the bond that breaks after a dash, or as atoms 1 and 2 of its SMILES, and one step's rate isn't a film's etch rate. The functionals' values are def2-TZVPD single points by PySCF 2.15.1, in SMD water unless another continuum is named, on B3LYP-D4's structures, which a learned potential proposed, and with B3LYP-D4's vibrations. Any CCSD(T) is Psi4 1.11's DLPNO, with MP2's correction to the basis limit and ωB97M-V's solvation. The separate reactants are the cluster alone, and the etchant with its waters, each at 1 mol/L but for water, which is pure. Every method's barrier is along the path whose top is the lowest found by ωB97M-V, though it may start from a minimum beside that path, and every method's highest free energy is on that same path, which needn't be the lowest by the other methods. These calculations missed their check against measurements. ωB97M-V's barriers are 13 kJ/mol (17%) off on average for molecules in water, and order 49 of 53 clearly different pairs rightly, but its differences are about as far off as the measured ones are large. Against films' etch rates it's 27 kJ/mol (30%) off for Si, Ge and their compounds, and 44 (54%) too low for metals' oxides. It orders only 24 of 35 clear pairs of films rightly, and wrongly makes nitride faster than silica in dilute HF, and Ge slower than Si in H₂O₂."], "members": [{"member": "Si(NHSiH₃)₂(OH)–NHSiH₃", "ωB97M-V": 65.1, "PBE0-D3(BJ)": 69.1, "r²SCAN-D4": 54.0, "LC-ωPBE-D3(BJ)": 74.4, "CCSD(T)": 71.2, "ωB97M-V in C-PCM": 64.8}, {"member": "Si(NHSiH₃)(OSiH₃)(OH)–NHSiH₃", "ωB97M-V": 67.2, "PBE0-D3(BJ)": 65.7, "r²SCAN-D4": 50.8, "LC-ωPBE-D3(BJ)": 73.3, "ωB97M-V in C-PCM": 63.1}, {"member": "Si(OSiH₃)₂(OH)–NHSiH₃", "ωB97M-V": 66.0, "PBE0-D3(BJ)": 64.3, "r²SCAN-D4": 50.1, "LC-ωPBE-D3(BJ)": 71.3, "ωB97M-V in C-PCM": 61.3}], "agreement": {"margin": 4.0, "all methods": {"on_each_member's_sign": {"agree": 3, "disagree": 0}, "on_each_pair's_order": {"agree": 0, "disagree": 0, "too_close_to_tell": 3}}, "PBE0-D3(BJ) against ωB97M-V": {"on_each_member's_sign": {"agree": 3, "disagree": 0}, "on_each_pair's_order": {"agree": 0, "disagree": 0, "too_close_to_tell": 3}, "mean_difference": 0.267, "mean_absolute_difference_as_percent_of_the_mean_size": 3.6, "mean_absolute_difference_in_changes_between_members_as_percent_of_their_mean_size": null}, "r²SCAN-D4 against ωB97M-V": {"on_each_member's_sign": {"agree": 3, "disagree": 0}, "on_each_pair's_order": {"agree": 0, "disagree": 0, "too_close_to_tell": 3}, "mean_difference": -14.5, "mean_absolute_difference_as_percent_of_the_mean_size": 21.9, "mean_absolute_difference_in_changes_between_members_as_percent_of_their_mean_size": null}, "LC-ωPBE-D3(BJ) against ωB97M-V": {"on_each_member's_sign": {"agree": 3, "disagree": 0}, "on_each_pair's_order": {"agree": 0, "disagree": 0, "too_close_to_tell": 3}, "mean_difference": 6.9, "mean_absolute_difference_as_percent_of_the_mean_size": 10.4, "mean_absolute_difference_in_changes_between_members_as_percent_of_their_mean_size": null}, "ωB97M-V in C-PCM against ωB97M-V": {"on_each_member's_sign": {"agree": 3, "disagree": 0}, "on_each_pair's_order": {"agree": 0, "disagree": 0, "too_close_to_tell": 3}, "mean_difference": -3.03, "mean_absolute_difference_as_percent_of_the_mean_size": 4.6, "mean_absolute_difference_in_changes_between_members_as_percent_of_their_mean_size": null}}}]}